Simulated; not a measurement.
{"title": "Diffusion of Mg through NbO-type WN, as an interstitial", "series": ["Guests in NbO-type WN, between the sites", "Mg in conducting nitrides, between the sites"], "method": "Plane-wave PAW DFT in our DFT code, in a neutral periodic cell of the ideal crystal, of fixed size, at 0 K, with no zero-point energy or spin–orbit coupling. The learned potentials PET-MAD-S 1.6 and PET-OMat-S 1.0 proposed starting structures, and give none of the values. r²SCAN relaxed them with quicker settings: a 2×2×2 k-mesh, a smearing of 0.2 eV, coarser grids, larger cores for a host's late metals, and plane waves that fade out around 390 eV. r²SCAN's energies are single points at those structures, on a 6×6×6 mesh (interpolated from a coarser one) with that cutoff at 510 eV and a search for lower electronic and magnetic states, and are extrapolated from a smearing of 0.1 eV to none. PBEsol, RPBE and optB86b-vdW gave single points on the coarse mesh, with spin only where r²SCAN has moments and with those structures stretched to each one's own lattice, and take r²SCAN's correction for the mesh.", "search": "As the barrier was high, each potential led a search of its own. In the one that is kept, the potential found 21 forms and tried 68 paths between them. Over both, r²SCAN made 36 relaxations, screened the saddles that could matter by single points, and made 5 climbing-image elastic bands, from bent starts. No saddle's vibrations were calculated. The search lets the guest push out a host atom that stays near, but adds no other defect to the ideal crystal. This is diffusion through the perfect lattice, while in a real film grain boundaries are often much faster.", "definitions": "The migration barrier is the highest saddle of the lowest path found on which the guest can travel without end, over the defect's lowest form. The highest saddle over the guest's own element is the solution energy plus the barrier. The guest comes from hexagonal close-packed Mg. A relaxation volume is by how much the defect would swell a free crystal, and directions are on the conventional cell's three axes.", "known_errors": "Interstitials' barriers in compounds haven't been checked against measurements. In tests, a final mesh 1.6 times as dense moved 9 barriers by 0.01 eV on average (0.4% of their size, and 0.03 eV at most), and 21 vacancies' formation energies by 0.03 eV on average (1.4% of their size, and 0.13 eV at most). Cells of twice the size moved 14 barriers by 0.09 eV on average (3.0% of their size, and 0.39 eV at most), and 12 vacancies' formation energies by 0.07 eV on average (2.3% of their size, and 0.29 eV at most). VASP in our DFT code's place moved 7 barriers by 0.01 eV on average (0.3% of their size, and 0.02 eV at most), and 4 vacancies' formation energies by 0.01 eV on average (0.3% of their size, and 0.02 eV at most). The search can miss a lower path or form. Of 53 routes that a test searched again, twice as hard and with other potentials, 4 ended with a saddle or a resting form over 0.1 eV lower, and 2 with one that much higher, by up to 23% of the barrier. ", "doubts": ["Some of these results are doubtful; see the notes after them."], "host": {"name": "NbO-type WN", "structure": "NbO type, which is rock salt with ordered vacancies on a quarter of both sites", "space_group": "Pm-3m (221)", "r²SCAN lattice constants, Å": [4.101, 4.101, 4.101], "r²SCAN bulk modulus, GPa": 371, "supercell": "96 sites, at least 11.6 Å from their images", "formation energy, eV per atom": {"r²SCAN": -0.48, "PBEsol": -0.55, "RPBE": -0.24, "optB86b-vdW": -0.54}, "r²SCAN mean Bader charges, e": {"W": 1.51, "N": -1.51}, "r²SCAN chemical potentials, in eV from the pure elements'": {"W-rich": {"W": 0.0, "N": -0.96}, "N-rich": {"W": -0.96, "N": 0.0}}}, "values": {"migration barrier, eV": {"r²SCAN": 7.66, "PBEsol": 7.74, "RPBE": 7.2, "optB86b-vdW": 7.5}, "solution energy, eV": {"r²SCAN": -1.3, "PBEsol": -1.14, "RPBE": -0.79, "optB86b-vdW": -1.23}, "highest saddle over the guest's own element, eV": {"r²SCAN": 6.36, "PBEsol": 6.61, "RPBE": 6.4, "optB86b-vdW": 6.27}, "directions": "That barrier is for travel in all three dimensions.", "agreement": "r²SCAN, PBEsol, RPBE and optB86b-vdW put the migration barrier from 7.20 to 7.74 eV, a spread of 7% of r²SCAN's value."}, "rates": {"about": "Each is log₁₀ of a rate in s⁻¹, as ν exp(−E/kT) with that functional's energy. ν is 4.7 THz, the frequency in a sine-shaped well of the limiting hop's r²SCAN height, length and mass. That leaves out the entropy and the number of equivalent hops, which can add two or more decades, and an error of 0.1 eV is 0.75 decades at 400 °C.", "one interstitial's passages over the highest saddle": {"100 °C": {"r²SCAN": -90.8, "PBEsol": -91.9, "RPBE": -84.5, "optB86b-vdW": -88.6}, "400 °C": {"r²SCAN": -44.7, "PBEsol": -45.3, "RPBE": -41.2, "optB86b-vdW": -43.5}, "800 °C": {"r²SCAN": -23.3, "PBEsol": -23.7, "RPBE": -21.1, "optB86b-vdW": -22.5}}}, "the lowest form, in r²SCAN": {"form": "The guest lies off the sites, 2.05 Å from the nearest.", "guest's nearest atoms' distances, Å": {"N": [2.05, 2.05, 2.05, 2.05, 2.05, 2.05]}, "guest's Bader charge, e": 1.71, "guest's Bader volume, Å³": 3.9, "guest's moment, μB": 0.0, "relaxation volume, Å³": 7.0, "atoms around the guest (x y z from it, Å)": "N 0.00 -2.05 0.00; N -2.05 0.00 0.00; N 2.05 0.00 0.00; N 0.00 2.05 0.00; N 0.00 0.00 2.05; N 0.00 0.00 -2.05; W 0.00 -2.05 2.10; W 2.05 0.00 -2.10; W -2.05 0.00 -2.10; W 0.00 2.05 2.10; W -2.10 2.10 0.00; W 2.10 2.10 0.00; W -2.10 -2.10 0.00; W 2.10 -2.10 0.00; W 0.00 -2.13 -2.09; W -2.13 0.00 2.09; W 2.13 0.00 2.09; W 0.00 2.13 -2.09"}, "the highest saddle, in r²SCAN": {"on a hop in which": "an atom of W moves 3.02 Å", "that atom's nearest atoms' distances, Å": {"N": [1.86, 1.88, 2.21, 2.21]}, "guest's nearest atoms' distances, Å": {"N": [1.92, 2.02, 2.04, 2.06, 2.06, 2.09]}, "guest's Bader charge, e": 1.71, "guest's Bader volume, Å³": 3.8, "guest's moment, μB": 0.0, "relaxation volume, Å³": 17.3, "atoms around the guest (x y z from it, Å)": "N 1.90 0.00 -0.30; N -2.02 0.00 0.00; N 0.03 0.00 2.04; N 0.03 -2.06 -0.01; N 0.03 2.06 -0.01; N 0.03 0.00 -2.09; W 0.06 -1.99 2.10; W 0.06 1.99 2.10; W -2.00 0.00 -2.11; W -2.04 -2.08 -0.01; W -2.04 2.08 -0.01; W -2.09 0.00 2.12; W 2.06 2.18 -0.04; W 2.06 -2.18 -0.04; W 0.06 -2.15 -2.11; W 0.06 2.15 -2.11; W 2.06 0.00 -2.26; W 3.29 0.00 0.95"}, "path": {"about": "Energies here are r²SCAN's with the quicker settings, over form A, which is the lowest with the final ones. These hops can be repeated without end, and each round advances the guest by 4.74 Å along [1 1 -1] on average.", "forms": {"A": {"energy, eV": 0.0, "form": "The guest lies off the sites, 2.05 Å from the nearest."}, "B": {"energy, eV": 3.73, "form": "The guest lies off the sites, 2.0 Å from the nearest. Empty or shared site: W (2.8 Å from the guest). An atom of W (4.0 Å from the guest) lies off the sites, 2.05 Å from an atom of N."}, "C": {"energy, eV": 2.8, "form": "The guest is on a site of W, 0.04 Å from its centre. An atom of W (3.1 Å from the guest) lies off the sites, 2.13 Å from an atom of N."}}, "hops": [{"from": "A", "to": "B", "in which": "an atom of W moves 3.02 Å", "top, eV": 7.83}, {"from": "B", "to": "C", "in which": "the guest moves 2.83 Å", "top, eV": 6.57}, {"from": "C", "to": "B", "in which": "the guest moves 2.83 Å", "top, eV": 6.57}, {"from": "B", "to": "A", "in which": "an atom of W moves 3.02 Å", "top, eV": 7.83}]}, "notes_on_the_results": {"doubts": ["The final run for the highest saddle fell 0.09 eV into another electronic or magnetic state, and the atoms weren't relaxed again."]}, "run_times": ["r²SCAN relaxation of the perfect supercell, in our DFT code (96 atoms): 46 s on 16 vCPUs (AMD EPYC).", "r²SCAN single points at the full cutoff, on the fine mesh with a search for lower electronic states, and on the coarse mesh, in our DFT code (96 atoms): 579 s on 16 vCPUs (AMD EPYC).", "single points in PBEsol, RPBE, optB86b-vdW, in our DFT code (96 atoms): 85 s on 8 vCPUs (AMD EPYC).", "relaxations of a reference crystal or molecule in each functional, in our DFT code, 8 runs (1 to 6 atoms): 6 to 14 s each on 8 vCPUs (AMD EPYC).", "a search for forms and paths with the learned potential PET-OMat-S 1.0, which only proposes structures, 2 runs (97 atoms): 704 to 993 s each on 8 vCPUs (AMD EPYC, Intel Xeon).", "a stretch of the search for the lowest path, which is many r²SCAN relaxations and elastic bands, in our DFT code, 2 runs (97 atoms): 117 to 194 s each on one H100.", "a search for forms and paths with the learned potential PET-MAD-S 1.6, which only proposes structures (97 atoms): 1,309 s on 8 vCPUs (AMD EPYC).", "r²SCAN single points at the full cutoff, on the fine mesh with a search for lower electronic states, and on the coarse mesh, in our DFT code, 2 runs (97 atoms): 36 to 47 s each on one H100.", "single points in PBEsol, RPBE, optB86b-vdW, in our DFT code (97 atoms): 40 s on one H100."]}